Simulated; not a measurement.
{"property": "ideal shear strength", "host": "CoFe", "host_structure": "B2", "load": "shear on (1 1 2) along [-1 -1 1]", "series": ["Ideal strengths of B2 CoFe", "The ideal strength of B2 crystals in shear on (1 1 2) along [-1 -1 1]"], "definition": "The crystal's (1 1 2) planes, whose normal is z, are sheared evenly towards [-1 -1 1], which is x, with its atoms and the other five stresses relaxed. The ideal strength is the first peak of the true stress against the engineering strain, along a path that keeps the cell's periodicity and the symmetry that the load leaves. It is an upper bound for a crystal with no defects, and real ones usually fail far below it.", "method": "PBEsol, r²SCAN and RPBE each relaxed the crystal and followed its own path, in VASP 6.6.1 (a patched build), in a cell of 2 atoms with 6,750 k-points and Methfessel–Paxton smearing of 0.2 eV. All values are from plane waves to 600 eV and the PAW datasets Co_sv_GW and Fe_sv_GW. Stresses were corrected for the basis's Pulay stress. An optimiser of ours relaxed whatever the load's symmetry leaves free, until what was left should change the stress by about 1% or 0.02 GPa, though a point, even the peak, can be some 6% high where the crystal is about to give way. The highest point was then nudged, within that symmetry, and relaxed again more tightly. A fall of under 2% or 0.12 GPa isn't counted as a peak. The peak is the highest calculated point, so its strain can be off by half a step, and its stress can be about 2% low. The runs had collinear spin, from a ferromagnetic start. PBEsol's path was tested near its highest stress, and further back if it was unstable there. The test took the phonons by finite displacements (Phonopy), at the 16 wavevectors of a supercell of 32 atoms with 192 k-points, and long waves in every direction from the elastic constants under that stress. It misses instabilities at other wavevectors, and any that has healed by that strain. Wavevectors are in the conventional cell's reciprocal vectors. There is no spin–orbit coupling, zero-point motion or temperature.", "known_errors": "On the cases calculated so far, the main method missed its check against published measurements, most of them taken from abstracts or at second hand: a crystal's lowest limit in shear differed from the stress at an indenter's first pop-in by 38% (1.9 GPa) at the median of 22 crystals, and was the higher in 12, and the order was right in 83% of the pairs whose measurements differ by over 30%. In a sample of cases, a finer k-mesh with less smearing moved most peaks by under 1%, but several metals' by up to 7%. Where a curve pauses, the mesh can also decide whether that pause counts as the first peak, and so change the value severalfold. Single points in a second code, our DFT code, on the same structures gave most peak stresses within 2%, and all over 1 GPa within 6%. A metal's first slope is less certain than its peak. r²SCAN overstates ferromagnetic metals' moments, so PBEsol is the main method here.", "peak_stress_GPa": {"PBEsol": 6.63, "r2SCAN": 12.3, "RPBE": 7.43}, "agreement": "The methods span 5.67 GPa, or 65% of their mean size.", "strain_at_the_peak_percent": {"PBEsol": 17.5, "r2SCAN": 22.3, "RPBE": 18.7}, "how_the_path_ends": {"PBEsol, r2SCAN and RPBE": "The stress passes through a smooth peak."}, "earlier_instability": "In PBEsol no tested phonon or long wave is clearly unstable at a strain of 14.0%, where the stress is 98% of its highest.", "peak_stress_over_modulus_under_this_load_PBEsol": 0.092, "unstrained_crystal": {"space_group": "Pm-3m (221)", "conventional_cell_to_which_the_indices_refer": {"PBEsol": {"a_ang": 2.802}, "r2SCAN": {"a_ang": 2.836}, "RPBE": {"a_ang": 2.874}}, "modulus_under_this_load_from_the_elastic_constants_PBEsol_GPa": 72, "the_same_from_a_parabola_through_the_path's_first_three_points_PBEsol_GPa": 73, "structure_PBEsol": {"cell_ang": [[-1.618, 1.981, 1.144], [-1.618, -1.981, 1.144], [1.618, 0.0, 2.288]], "atoms_ang": ["Co 0.000 0.000 0.000", "Fe -0.809 0.000 2.288"]}}, "path_PBEsol": {"columns": ["strain_percent", "stress_GPa", "energy_meV_per_atom", "volume_change_percent", "strain_along_z_percent", "the_Co–Co_bond_that_stretches_most_ang", "moment_muB_per_cell"], "rows": ["0.0 | 0.0 | 0.0 | 0.0 | 0.0 | 2.802 | 4.46", "1.4 | 0.99 | 0.5 | 0.0 | 0.3 | 2.825 | 4.46", "3.5 | 2.34 | 2.9 | 0.0 | 0.7 | 2.861 | 4.45", "7.0 | 4.3 | 10.8 | 0.0 | 1.4 | 2.922 | 4.44", "10.5 | 5.69 | 22.8 | 0.0 | 2.1 | 2.983 | 4.41", "14.0 | 6.48 | 37.2 | 0.0 | 2.9 | 3.047 | 4.37", "17.5 | 6.63 | 52.6 | -0.1 | 3.6 | 3.111 | 4.31", "19.2 | 6.47 | 60.1 | -0.1 | 4.0 | 3.144 | 4.28", "21.0 | 6.11 | 67.4 | -0.2 | 4.3 | 3.176 | 4.24"]}, "tests_of_stability_PBEsol": {"columns": ["strain_percent", "lowest_phonon", "stiffness_of_the_softest_long_wave_GPa"], "rows": ["14.0 | 1.72 THz at q = (0, 0.5, 0.5) | 22.9"]}, "path_r2SCAN_strain_percent_and_stress_GPa": "0.0 0.0; 1.4 1.39; 3.5 3.24; 7.0 6.06; 10.5 8.62; 14.0 10.4; 17.5 11.5; 21.0 12.2; 22.3 12.3; 24.5 12.1; 28.0 10.9", "path_RPBE_strain_percent_and_stress_GPa": "0.0 0.0; 1.4 0.91; 3.5 2.23; 7.0 4.16; 10.5 5.7; 14.0 6.79; 17.5 7.39; 18.7 7.43; 21.0 7.28; 24.5 6.46", "at_the_highest_stress_PBEsol": {"space_group": "C2/m (12)", "stresses_xx_yy_zz_yz_xz_xy_GPa_tension_positive": [0.01, 0.01, 0.01, 0.0, 6.63, 0.0], "bonds_in_the_cell_with_their_lengths_unstrained_and_here_ang": ["1 Co–Co: 2.80 to 3.11", "1 Fe–Fe: 2.80 to 3.11", "4 Co–Fe: 2.43 to 2.47", "2 Co–Fe: 2.43 to 2.42", "2 Co–Fe: 2.43 to 2.40", "2 Co–Co: 2.80 to 2.66", "2 Fe–Fe: 2.80 to 2.66"], "structure": {"cell_ang": [[-1.415, 1.914, 1.185], [-1.415, -1.914, 1.185], [2.016, 0.0, 2.37]], "atoms_ang": ["Co 0.000 0.000 0.000", "Fe -0.407 0.000 2.370"]}}, "run_times": ["PBEsol relaxation of the crystal, in VASP (2 atoms): 243 s on 16 vCPUs (AMD EPYC).", "PBEsol relaxations along the path, in VASP, 3 runs (2 atoms): 1,127 to 1,388 s each on 16 vCPUs (AMD EPYC).", "PBEsol phonons and stiffness of the unstrained crystal, in VASP (32 atoms): 7,735 s on 32 vCPUs (AMD EPYC).", "PBEsol phonons and stiffness of the strained crystal, in VASP (32 atoms): 31,843 s on 32 vCPUs (AMD EPYC).", "r²SCAN relaxation of the crystal, in VASP (2 atoms): 211 s on 16 vCPUs (AMD EPYC).", "r²SCAN relaxations along the path, in VASP, 7 runs (2 atoms): 1,203 to 1,920 s each on 16 vCPUs (AMD EPYC).", "RPBE relaxation of the crystal, in VASP (2 atoms): 148 s on 16 vCPUs (AMD EPYC).", "RPBE relaxations along the path, in VASP, 3 runs (2 atoms): 817 to 1,555 s each on 16 vCPUs (AMD EPYC)."]}